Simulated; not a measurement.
{"film": "amorphous In–Ga–Zn oxide (In:Ga:Zn = 3:2:1)", "defect": "one F in place of an O", "series": "F atoms in place of O in amorphous In–Ga–Zn oxide (In:Ga:Zn = 3:2:1), from site to site", "method": "Plane-wave PAW DFT in our DFT code, at the one k-point (¼, ¼, ¼) and at the film's own fixed lattice. r²SCAN found the structures, with the middle of a smooth cutoff at 330 eV in the searches and then at 540 eV. HSE06, DD-PBE0 and HISS are single points at those structures, at 510 eV. DD-PBE0 has 1/ε∞ = 0.267 of exact exchange, by the film's calculated ε∞, and HISS is a double range-separated hybrid. An even number of electrons was relaxed without spin, and then tested for a lower magnetic state in r²SCAN, but not in the hybrids. \"HSE06, relaxed\" is no single point, but has each structure converged again in HSE06. At each charge DFT relaxed starting structures about the site. Where a first round of those gave a form of the wanted sort, with an even number of electrons, a learned potential proposed more. The lowest form of that sort was taken, which needn't be the lowest in the cell. Where hops were searched, it then settled, step by step, into any lower minimum that it reaches with its charge kept, either over less than 0.2 eV or, if that minimum is no hop away, by a way no higher than its lowest hop. The film wasn't annealed about it. At +1 it's the ion F⁻ at the chosen O's site, or within 2.5 Å of it. At −1, r²SCAN searched for a form that traps two further electrons on metals, of which one lies within 4.2 Å of that site or of the ion. Where there is none, or the level (+1/−1) lies over the conduction edge, it's a shallow donor as far as this search shows, and any such trap is at most metastable. Its starts had the ion at or beside its site, so that form and level are for an ion that has had no time to diffuse away. Parting into a neutral vacancy and a distant ion is often lower, and is estimated apart, where both were calculated. That adds the vacancy's formation energy to that of the added ion that is its cell's lowest in r²SCAN, with no interaction or barrier. Charge 0 wasn't searched, since all three traps of one electron that we tested gave it to the band in a larger cell. A hop moves the defect by over 1.5 Å, or changes which anions are bonded to each other. It keeps its charge all the way, and in r²SCAN has a barrier back of at least 0.15 eV. Ways on which the charge leaves for a band weren't aimed at, and don't count. A move of under 2.5 Å counts only if the ion both loses a metal and gains one. Changing places with an O was hardly searched. A hop may only cross the void that it's in, and leaving that can take several times as much, so the lowest doesn't show how mobile it is. Its hops were aimed at places between the film's atoms. Most leave its own site vacant, though an O may move in. Those by way of a second vacancy, which may be far lower, weren't searched. A hop's barrier is r²SCAN's highest saddle over the start, with no zero-point energy or correction for images. Where it has several, those within 0.1 eV of that one were tested too, and some lower ones, as where its prefactor is large. Its rate adds the waiting time over any of them that lengthens the wait by a quarter or more in some method. An untested one may still be the slowest. A rate is along that one way, and counts no time in any minimum but the start. A hop's end may fall further. A single hop may be undone, so these aren't the activation energies of diffusion. Climbing-image nudged elastic bands (NEBs) ran towards the likeliest neighbouring minima. A saddle was sought at each hump, and any that converged was relaxed down both sides, until saddles, or NEBs with no hump, joined the two ends, or a few rounds had run. The lowest hops found are given, with each sort of end in turn. Rates are from harmonic transition-state theory with quantum modes and no thermal expansion, times Skodje and Truhlar's tunnelling factor for a parabolic barrier. A prefactor is one saddle's rate divided by exp(−barrier/kT), so it includes the zero-point energy, which the barrier leaves out. Every method's rate has r²SCAN's prefactor, in which any other mode within 15 cm⁻¹ of zero counts as 15. The modes are the whole cell's, at the lower cutoff. Structures and charges are r²SCAN's. A way that was still unjoined after a few rounds of NEBs was dropped, unless those put it under every joined hop, in which case more were run. In, Ga and Zn count as bonded to O, F or N within 2.65, 2.35 and 2.5 Å, and to Cl within 0.35 more. Two anions are bonded within 2.1 Å, or 2.3 with Cl. A metal's count of O leaves out an added O₂. Its bond to O is broken or made if it passes that length by 0.15 Å on both sides.", "film's_making": "The film is modelled by 8 cubic, periodic and stoichiometric cells of 174 atoms, with no surface and no hydrogen of their own. A learned potential cooled each from a melt, at 10 K/ps from 1,900 to 700 K, at no pressure. r²SCAN relaxed the cells to zero pressure, though a cube keeps a shear stress of about 1 GPa, and aged them: it put a vacancy (neutral, and +2) or a proton at each O, or a hydride beside each metal atom, relaxed, undid that and relaxed again, and kept any form that was over 0.04 eV lower with no O–O or metal–metal bond. A wider search can still find lower ones. A sputtered or ALD film isn't made so, and its structure may differ.", "known_errors": "At 14 sites of seven such defects in two compositions, r²SCAN's search was repeated with about twice the starts and paths. Two, of F and Cl in an O's place, found lower starts and hadn't ended. Of the others' 14 lowest barriers, eight stayed within 0.05 eV, and six fell, by 3 to 23%, so a lower hop is often missed. Converged again in cells four times as large, in r²SCAN at the lower cutoff, 13 barriers moved by 0.06 eV (root mean square; 4% of their mean), and one of them by about 20%. Another, which moves 26 atoms, didn't converge there. At the same structures, 94 r²SCAN barriers, none of them O₂'s, differed in VASP by 0.05 eV (root mean square; 4% of their mean), and the oxide ion's by 9%. Against the RPA at the same structures, 131 barriers of F, Cl, N₂ and the oxide ion differed by 8% in r²SCAN, 4% in HSE06, 5% in DD-PBE0 and 14% in HISS (root mean squares, over their mean of 1.3 eV). These defects' prefactors weren't tested, and nor was the harmonic approximation.", "lab_check": "We know of no measured barrier or rate that is surely this defect's, so these values are unchecked.", "cell": {"atoms": "In36 Ga24 Zn12 O102", "side_Å": 12.99, "film's_density_g/cm³": 6.15}, "site": "cell 3, site 141 (In2GaZn), an O that was chosen at random, apart from its cell's others", "charges": [{"charge": "+1", "start": {"it_is": "a fluoride ion", "its_anions": [{"atom": "F", "its_metals_(and_how_many_O_each_has)": "Ga at 1.93 Å (3 O), Zn at 2.11 Å (4 O), In at 2.33 Å (5 O)", "Bader_charge_e": -0.8}]}, "search": "18 relaxations at neighbouring places, 19 NEBs and 10 saddles, some of which may be the same", "hops": [{"hop": "F moves to another place", "its_move_Å": 4.62, "its_metals": {"kept": "none", "lost": "InGaZn", "gained": "InGaZn"}, "from_its_site_at_the_start_and_the_end_Å": [0.3, 4.4], "an_O_ends_within_1_Å_of_where_it_was": false, "saddles_on_the_way": 2, "film's_change": {"furthest_move": "F by 4.62 Å", "move_over_0.5_Å": "1 F, 6 O, 1 Ga, 1 Zn and 1 In", "bonds_broken": "3 In–O, 1 Ga–O and 1 Zn–O", "bonds_made": "2 In–O, 2 Ga–O and 1 Zn–O"}, "saddle": {"its_unstable_mode_moves_most": "F", "its_anions": [{"atom": "F", "its_metals_(and_how_many_O_each_has)": "In at 2.10 Å (5 O), In at 2.18 Å (5 O)", "Bader_charge_e": -0.79}], "atoms_within_3.5_Å_of_the_moving_F_xyz": "F 0.00 0.00 0.00; In 1.92 -0.45 0.71; In -1.80 1.23 -0.09; O -0.88 0.29 -2.22; O -1.63 0.15 1.89; O 2.06 1.50 -0.48; O 0.98 -2.38 0.75; In -1.10 -1.86 1.68; Zn -0.96 -1.66 -2.00; O 1.21 0.14 2.64; O -1.78 -2.27 -0.35; In 0.89 1.04 -2.97; Ga -0.45 0.72 3.22", "imaginary_wavenumber_cm⁻¹": 28}, "end": {"it_is": "a fluoride ion", "its_anions": [{"atom": "F", "its_metals_(and_how_many_O_each_has)": "Ga at 2.04 Å (4 O), In at 2.18 Å (5 O), Zn at 2.38 Å (4 O)", "Bader_charge_e": -0.81}]}, "end_over_the_start_eV": {"r²SCAN": 1.05, "HSE06": 1.08, "DD-PBE0": 1.1, "HISS": 1.19, "HSE06, relaxed": 1.1}, "barrier_eV": {"r²SCAN": 1.87, "HSE06": 1.89, "DD-PBE0": 1.9, "HISS": 1.94}, "barrier's_range_across_methods": {"eV": 0.07, "percent_of_their_mean": 4}, "repeats": [{"method": "Exact exchange with RPA correlation in our DFT code, on r²SCAN's orbitals, with a screening cutoff of 200 eV and at the same k-point and structures. The program warns of so coarse a mesh, but in one InGaZnO₄ cell a 2×2×2 one moved a level and two barriers of vacancies or H by under 0.01 eV (about 1% of a barrier).", "barrier_eV": 1.93}], "zero-point_change_eV": 0.02, "rates": {"100 °C": {"prefactor_THz": 4.4, "log10_of_the_rate_per_second": {"r²SCAN": -12.6, "HSE06": -12.9, "DD-PBE0": -13.0, "HISS": -13.6}, "range_in_decades": 1.0}, "250 °C": {"prefactor_THz": 5.2, "log10_of_the_rate_per_second": {"r²SCAN": -5.3, "HSE06": -5.5, "DD-PBE0": -5.6, "HISS": -6.0}, "range_in_decades": 0.7}, "400 °C": {"prefactor_THz": 5.7, "log10_of_the_rate_per_second": {"r²SCAN": -1.2, "HSE06": -1.4, "DD-PBE0": -1.4, "HISS": -1.8}, "range_in_decades": 0.6}}, "notes": ["At the saddle, relaxing in HSE06 led to another structure, with a move of 0.6 Å, so that has no value."]}], "barriers_of_the_other_hops_that_were_found,_in_r²SCAN_at_the_lower_cutoff_eV": [2.62, 3.04, 3.14, 3.37], "notes": ["r²SCAN's search also met a minimum 0.40 eV under the start, with the defect 3.0 Å away and 2 of the atoms moved by over 0.5 Å."]}], "note_on_the_runs": "A run of rough relaxations has up to four, with the time of all and the steps of the longest.", "run_times": ["rough r²SCAN relaxations of a search, in our DFT code, 5 runs (174 atoms): 602 to 1,602 s each on 4 vCPUs (AMD EPYC, Intel Xeon).", "rough r²SCAN bands, with their saddles and descents, in our DFT code, 20 runs (174 atoms): 490 to 5,231 s each on 4 vCPUs (AMD EPYC, AMD EPYC 9755, Intel Xeon).", "r²SCAN saddle search and single point, in our DFT code (174 atoms): 696 s on 8 vCPUs (AMD EPYC).", "single points in HSE06, DD-PBE0, HISS, with the search for lower states, in our DFT code, 2 runs (174 atoms): 49 to 59 s each on one H100.", "HSE06 saddle search and single point, in our DFT code (174 atoms): 86 s on one H100.", "r²SCAN relaxation and single point, in our DFT code (174 atoms): 177 s on 8 vCPUs (AMD EPYC).", "HSE06 relaxation and single point, in our DFT code (174 atoms): 33 s on one H100.", "the whole cell's rough r²SCAN force constants, by finite differences, in our DFT code (174 atoms): 21,623 s on 4 vCPUs (AMD EPYC 9755).", "the whole cell's rough r²SCAN force constants, by finite differences, in our DFT code (174 atoms): 230 s on one H100.", "single point with r²SCAN, then the RPA, in our DFT code, 2 runs (174 atoms): 99 to 121 s each on one H100."]}